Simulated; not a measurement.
{"material": "I-42d AgGaS₂(101) on P3₁21 Te(10-10)", "family": "junctions of semiconductors and insulators", "design": {"substrate": "Te", "film": "AgGaS2", "fit": 1}, "method": "One abrupt interface between two stoichiometric slabs in vacuum, at 0 K, with the film strained to the substrate. Indices are on the axes of each space group's standard setting. Each crystal was relaxed beforehand in r²SCAN+rVV10 in VASP. The learned potential PET-MAD ranked its faces and endings, and with D3 chose the arrangement, and but for magnetic metals and some other magnets set the film's thinning and inner displacements and each slab's far face, which DFT holds as they are. r²SCAN+rVV10 in our DFT code (PAW, 480 eV, dipole correction) relaxed up to 6 Å on each side of the interface, and the same atoms of each slab alone, for up to three pairs of endings. The values are those of the pair with the highest work of separation less the cost of its two cuts, which is the potential's less what the bare slabs gain in DFT. Band edges are those of the unstrained bulk crystals in HSE06, plus any spin–orbit shift from r²SCAN in VASP, lined up by the atoms' potentials in each slab's middle, and followed to the interface along any field there.", "check_against_measurements": {"summary": "The valence offsets were compared with published measurements on 103 pairs, whatever face was measured, and the conduction offsets on 40, many of them derived from measured gaps. They were 0.91 and 0.93 eV off (root mean square). Half of the valence offsets were within 0.38 eV, but 19 missed by over 1 eV, and the worst by 3.9 eV. Sorted afterwards, those with a face that is said to be made neutral by a partly filled plane, or with a warning of a field, did no better than predicting no change, and those with a gap of over 6 eV were about 1.2 eV off. The work and the dipole are unchecked. About a fifth of the library was added after this comparison: most of its magnets, ordered alloys and semimetals, every crystal of over 24 atoms, and those with Pr, Nd or a noble gas.", "properties": {"valence offset": {"bar": "missed, with a mean error in a change of 0.92 eV, against a bar of 0.35 and 1.76 for predicting no change", "least_change_taken_as_resolved": "0.95 eV"}, "conduction offset": {"bar": "missed, with a mean error in a change of 0.70 eV, against a bar of 0.35 and 1.42 for predicting no change", "least_change_taken_as_resolved": "0.95 eV"}}}, "known_limit": "Our DFT code often warns that a k-mesh, which is shifted off Γ, lacks the crystal's symmetry. For 107 bulk crystals with that warning, the HSE06 gaps were within 0.1 eV of VASP's. Its effect on the slabs is untested.", "warnings": ["Nothing tests how far the two crystals would react in time, or whether this interface could be grown. Other faces, endings or oxygen contents can give very different values."], "substrate": {"formula": "Te", "space_group": "P3_121", "lattice_lengths_A": [4.467, 4.467, 5.95], "face": "(10-10)", "cells_in_the_ending": 1, "outer_planes_before_relaxing": "Te, Te at 1.0 Å, Te at 2.1 Å", "hse06_gap_eV": 0.41, "r2scan_rvv10_gap_without_spin_orbit_coupling_eV": 0.34, "spin_orbit_coupling_included": true, "bare_ionisation_energy_eV": 4.7, "bare_electron_affinity_eV": 4.29}, "film": {"formula": "AgGaS2", "space_group": "I-42d", "lattice_lengths_A": [5.735, 5.735, 10.313], "face": "(101)", "cells_in_the_ending": 1, "outer_planes_before_relaxing": "Ag, S at 0.6 Å, Ag at 1.3 Å, S at 2.1 Å", "on_the_relaxed_bare_face": "each element's outermost atom lies at a depth of 0.0 Å for S, 0.4 Å for Ag and 2.0 Å for Ga", "note": "The lattice lengths are the unstrained crystal's, and the bare levels the strained film's.", "hse06_gap_eV": 2.27, "r2scan_rvv10_gap_without_spin_orbit_coupling_eV": 1.56, "spin_orbit_coupling_included": true, "bare_ionisation_energy_eV": 6.28, "bare_electron_affinity_eV": 4.01}, "fit": "3 cells of AgGaS₂(101) on 4 of Te(10-10), with [1-3-1] along [2-42-3], in 106.3 Å² and 192 atoms; the film is strained by +3.9% and +0.9% in the plane and −2.9% along its normal", "values": {"valence_offset_eV": -1.0, "conduction_offset_eV": 0.86, "work_of_separation_J_per_m2": 0.46, "shortest_distance_across_A": 2.81, "interface_dipole_eV": 0.58, "alignment": "straddling (type I), with the lower conduction edge in Te and the higher valence edge in Te"}, "standard_errors": {}, "definitions": {"valence_offset_eV": "The film's valence edge less the substrate's.", "conduction_offset_eV": "The film's conduction edge less the substrate's.", "work_of_separation_J_per_m2": "The energy to part the interface into two relaxed slabs, with the film still strained.", "shortest_distance_across_A": "The shortest distance between an atom of the substrate and one of the film.", "interface_dipole_eV": "How far joining raises the film's levels against the substrate's, from where a common vacuum level puts them."}, "search": ["the learned potential PET-MAD, with D3's dispersion, relaxed 64 placings of 2 pairs of endings, and has a work of separation of 0.47 J/m² for this one", "Te ends, before relaxing and in one cell of its face, in Te, Te at 1.0 Å, Te at 2.1 Å", "AgGaS₂ ends, before relaxing and in one cell of its face, in Ag, S at 0.6 Å, Ag at 1.3 Å, S at 2.1 Å"], "other_endings": ["in the same DFT with AgGaS₂ ending in S, Ga at 0.4 Å, S at 1.1 Å, Ga at 1.7 Å, which ranks 0.13 J/m² behind: valence offset −0.99 eV, conduction offset +0.87 eV, dipole +0.91 eV and work of separation 0.33 J/m², with a bare ionisation energy of 6.60 eV for AgGaS₂ and Ga–Te nearest across (its joined cell's furthest atom, of Ga, moved 0.77 Å)"], "bonding": "shortest distance across 2.81 Å (Ag–Te, the film's atom first); contacts within 1.17 times their covalent radii and 0.7 Å of both atoms' shortest: Ag–Te 6.6 per nm² at 2.81–3.21 Å", "structure": {"cell_A": [[8.933, 5.95, 0.0], [-8.933, 5.95, 0.0], [0.0, 0.0, 60.48]], "symbols": "Te Te Te Te Te Te Te Te Te Te Te Te Te Te Te Te Te Te Te Te Te Te Te Te Te Te Te Te Te Te Te Te Te Te Te Te Te Te Te Te Te Te Te Te Te Te Te Te Te Te Te Te Te Te Te Te Te Te Te Te Te Te Te Te Te Te Te Te Te Te Te Te S Ga S Ga S Ag S Ag S Ga S Ga S Ag S Ag S Ga S Ga S Ag S Ag S Ga S Ga S Ag S Ag S Ga S Ga S Ag S Ag S Ga S Ga S Ag S Ag S Ga S Ga S Ag S Ag S Ga S Ga S Ag S Ag S Ga S Ga S Ag S Ag S Ga S Ga S Ag S Ag S Ga S Ga S Ag S Ag S Ga S Ga S Ag S Ag S Ga S Ga S Ag S Ag S Ga S Ga S Ag S Ag S Ga S Ga S Ag S Ag", "substrate_atoms": 72, "positions_from_the_learned_potential_A": [[-1.72, 5.84, 7.04], [-3.4, 7.85, 7.95], [-1.65, 9.83, 9.07], [-3.89, 5.94, 10.96], [-1.18, 7.93, 11.98], [5.06, 3.97, 13.0], [-1.64, 5.95, 14.82], [-3.42, 7.93, 15.84], [-1.64, 9.92, 16.87], [-3.87, 5.95, 18.69], [-1.18, 7.93, 19.71], [5.06, 3.97, 20.74], [-1.64, 5.95, 22.55], [-3.42, 7.93, 23.58], [-1.64, 9.92, 24.58], [-3.97, 5.99, 26.56], [-1.15, 7.91, 27.38], [5.23, 4.03, 28.45], [-6.18, 5.84, 7.04], [1.07, 1.9, 7.95], [2.82, 3.88, 9.07], [-8.36, 5.94, 10.96], [-5.65, 7.93, 11.98], [0.59, 3.97, 13.0], [-6.11, 5.95, 14.82], [1.05, 1.98, 15.84], [2.83, 3.97, 16.87], [-8.34, 5.95, 18.69], [-5.65, 7.93, 19.71], [0.59, 3.97, 20.74], [-6.11, 5.95, 22.55], [1.05, 1.98, 23.58], [2.83, 3.96, 24.57], [-8.48, 6.14, 26.5], [-5.62, 8.06, 27.62], [0.34, 3.99, 28.71], [2.75, 5.84, 7.04], [1.07, 7.85, 7.95], [2.82, 9.83, 9.07], [0.57, 5.94, 10.96], [3.28, 7.93, 11.98], [0.59, 9.92, 13.0], [2.83, 5.95, 14.82], [1.05, 7.93, 15.84], [2.83, 9.92, 16.87], [0.59, 5.95, 18.69], [3.28, 7.93, 19.71], [0.59, 9.92, 20.74], [2.83, 5.95, 22.55], [1.05, 7.93, 23.58], [2.8, 9.94, 24.64], [0.57, 5.85, 26.53], [3.15, 8.05, 27.33], [0.5, 9.96, 28.37], [7.22, 5.84, 7.04], [5.54, 7.85, 7.95], [-1.65, 3.88, 9.07], [5.04, 5.94, 10.96], [-1.18, 1.98, 11.98], [-3.87, 3.97, 13.0], [7.29, 5.95, 14.82], [5.52, 7.93, 15.84], [-1.64, 3.97, 16.87], [5.06, 5.95, 18.69], [-1.18, 1.98, 19.71], [-3.87, 3.97, 20.74], [7.29, 5.95, 22.55], [5.52, 7.93, 23.58], [-1.68, 4.0, 24.65], [5.02, 6.07, 26.43], [-1.44, 2.07, 27.56], [-4.23, 4.04, 28.63], [3.39, 8.27, 53.44], [-4.47, 3.94, 52.43], [0.57, 5.96, 52.63], [1.85, 7.7, 51.91], [-2.53, 3.58, 51.38], [4.87, 5.62, 50.72], [3.07, 7.29, 50.01], [-4.14, 3.13, 49.39], [0.35, 5.11, 48.63], [1.83, 6.8, 48.17], [-2.36, 2.71, 47.57], [1.83, 10.51, 46.98], [3.33, 6.25, 46.52], [4.76, 8.23, 45.81], [-5.83, 4.11, 45.14], [1.79, 5.94, 44.48], [-2.63, 1.97, 43.77], [1.83, 9.61, 43.3], [3.59, 5.52, 42.71], [4.81, 7.37, 42.12], [3.33, 9.06, 41.66], [1.78, 5.09, 40.94], [0.13, 6.92, 40.28], [1.79, 8.75, 39.61], [3.33, 4.78, 38.9], [4.81, 6.47, 38.44], [3.59, 8.33, 37.84], [-4.12, 4.23, 37.25], [0.35, 5.92, 36.79], [1.78, 7.9, 36.07], [-2.85, 3.78, 35.41], [4.87, 5.5, 34.68], [3.36, 7.48, 34.07], [-4.09, 3.22, 33.58], [0.58, 5.04, 32.91], [1.9, 6.86, 32.38], [-2.47, 2.78, 31.98], [-1.17, 4.89, 30.99], [2.78, 6.37, 30.4], [4.74, 7.67, 30.7], [-2.56, 8.27, 53.44], [-1.49, 9.89, 52.43], [-5.38, 5.96, 52.63], [-4.11, 7.7, 51.91], [0.45, 9.53, 51.38], [-1.09, 5.62, 50.72], [-2.88, 7.29, 50.01], [-1.16, 9.08, 49.39], [-5.61, 5.11, 48.63], [-4.13, 6.8, 48.17], [0.62, 8.66, 47.57], [4.81, 4.56, 46.98], [-2.63, 6.25, 46.52], [-1.19, 8.23, 45.81], [6.08, 4.11, 45.14], [-4.17, 5.94, 44.48], [0.35, 7.92, 43.77], [4.81, 3.66, 43.3], [-2.36, 5.52, 42.71], [-1.15, 7.37, 42.12], [-2.63, 9.06, 41.66], [-4.17, 5.09, 40.94], [-5.83, 6.92, 40.28], [-4.17, 8.75, 39.61], [-2.63, 4.78, 38.9], [-1.15, 6.47, 38.44], [-2.36, 8.33, 37.84], [-1.15, 10.18, 37.25], [-5.61, 5.92, 36.79], [-4.17, 7.9, 36.07], [0.13, 9.73, 35.41], [-1.11, 5.52, 34.72], [-2.59, 7.51, 34.08], [-1.14, 9.21, 33.58], [-5.26, 5.08, 32.94], [-3.98, 6.92, 32.36], [0.45, 8.66, 32.0], [-7.32, 5.0, 31.58], [-3.04, 6.48, 30.39], [-0.99, 7.82, 30.21], [0.42, 2.32, 53.44], [1.48, 3.94, 52.43], [6.53, 5.96, 52.63], [-1.13, 1.75, 51.91], [3.43, 3.58, 51.38], [-7.04, 5.62, 50.72], [0.1, 1.34, 50.01], [1.81, 3.13, 49.39], [6.3, 5.11, 48.63], [-1.15, 0.85, 48.17], [3.59, 2.71, 47.57], [-1.15, 4.56, 46.98], [0.35, 0.3, 46.52], [1.78, 2.28, 45.81], [0.13, 4.11, 45.14], [7.75, 5.94, 44.48], [-5.61, 7.92, 43.77], [-1.15, 3.66, 43.3], [0.62, 11.47, 42.71], [1.83, 1.42, 42.12], [0.35, 3.11, 41.66], [-1.19, 11.04, 40.94], [6.08, 6.92, 40.28], [-1.19, 2.8, 39.61], [0.35, 10.73, 38.9], [-7.1, 6.47, 38.44], [0.62, 2.38, 37.84], [1.83, 4.23, 37.25], [6.3, 5.92, 36.79], [-1.19, 1.95, 36.07], [3.1, 3.78, 35.41], [-7.05, 5.5, 34.7], [0.39, 1.55, 34.12], [1.84, 3.24, 33.58], [6.6, 5.09, 32.86], [-1.01, 1.0, 32.39], [3.42, 2.69, 32.01], [4.64, 4.81, 31.23], [0.01, 0.55, 30.48], [2.04, 1.85, 30.12]], "relaxed_positions_A": [[-1.72, 5.84, 7.04], [-3.4, 7.85, 7.95], [-1.65, 9.83, 9.07], [-3.89, 5.94, 10.96], [-1.18, 7.93, 11.98], [5.06, 3.97, 13.0], [-1.64, 5.95, 14.82], [-3.42, 7.93, 15.84], [-1.64, 9.92, 16.87], [-3.87, 5.95, 18.69], [-1.18, 7.93, 19.71], [5.06, 3.97, 20.74], [-1.64, 5.95, 22.55], [-3.42, 7.93, 23.58], [-1.64, 9.93, 24.57], [-3.95, 5.96, 26.54], [-1.14, 7.89, 27.37], [5.22, 4.03, 28.43], [-6.18, 5.84, 7.04], [1.07, 1.9, 7.95], [2.82, 3.88, 9.07], [-8.36, 5.94, 10.96], [-5.65, 7.93, 11.98], [0.59, 3.97, 13.0], [-6.11, 5.95, 14.82], [1.05, 1.98, 15.84], [2.83, 3.97, 16.87], [-8.34, 5.95, 18.69], [-5.65, 7.93, 19.71], [0.59, 3.97, 20.74], [-6.11, 5.95, 22.55], [1.05, 1.98, 23.58], [2.83, 3.96, 24.57], [-8.44, 6.08, 26.47], [-5.61, 8.02, 27.61], [0.34, 3.98, 28.68], [2.75, 5.84, 7.04], [1.07, 7.85, 7.95], [2.82, 9.83, 9.07], [0.57, 5.94, 10.96], [3.28, 7.93, 11.98], [0.59, 9.92, 13.0], [2.83, 5.95, 14.82], [1.05, 7.93, 15.84], [2.83, 9.92, 16.87], [0.59, 5.95, 18.69], [3.28, 7.93, 19.71], [0.59, 9.92, 20.74], [2.83, 5.95, 22.55], [1.05, 7.93, 23.58], [2.82, 9.93, 24.63], [0.6, 5.84, 26.51], [3.19, 8.01, 27.29], [0.53, 9.93, 28.36], [7.22, 5.84, 7.04], [5.54, 7.85, 7.95], [-1.65, 3.88, 9.07], [5.04, 5.94, 10.96], [-1.18, 1.98, 11.98], [-3.87, 3.97, 13.0], [7.29, 5.95, 14.82], [5.52, 7.93, 15.84], [-1.64, 3.97, 16.87], [5.06, 5.95, 18.69], [-1.18, 1.98, 19.71], [-3.87, 3.97, 20.74], [7.29, 5.95, 22.55], [5.52, 7.93, 23.58], [-1.68, 3.98, 24.65], [5.06, 6.04, 26.39], [-1.38, 2.02, 27.51], [-4.22, 4.03, 28.6], [3.38, 8.29, 53.43], [-4.49, 3.96, 52.42], [0.56, 5.98, 52.62], [1.83, 7.72, 51.9], [-2.55, 3.6, 51.37], [4.85, 5.64, 50.71], [3.05, 7.31, 50.0], [-4.16, 3.16, 49.39], [0.33, 5.13, 48.63], [1.81, 6.83, 48.16], [-2.38, 2.73, 47.57], [1.81, 10.53, 46.98], [3.31, 6.27, 46.51], [4.74, 8.25, 45.8], [-5.85, 4.13, 45.14], [1.77, 5.96, 44.47], [-2.65, 1.99, 43.76], [1.81, 9.64, 43.3], [3.58, 5.54, 42.7], [4.79, 7.39, 42.11], [3.31, 9.08, 41.65], [1.76, 5.11, 40.93], [0.11, 6.94, 40.27], [1.77, 8.77, 39.61], [3.31, 4.8, 38.9], [4.79, 6.5, 38.43], [3.58, 8.35, 37.84], [-4.14, 4.25, 37.25], [0.33, 5.94, 36.78], [1.76, 7.92, 36.07], [-2.87, 3.8, 35.41], [4.87, 5.51, 34.67], [3.35, 7.5, 34.06], [-4.1, 3.23, 33.58], [0.58, 5.05, 32.89], [1.9, 6.89, 32.37], [-2.47, 2.79, 31.99], [-1.19, 4.9, 30.97], [2.79, 6.4, 30.39], [4.76, 7.69, 30.68], [-2.58, 8.29, 53.43], [-1.51, 9.91, 52.42], [-5.4, 5.98, 52.62], [-4.13, 7.72, 51.9], [0.43, 9.55, 51.37], [-1.1, 5.64, 50.71], [-2.9, 7.31, 50.0], [-1.18, 9.11, 49.39], [-5.63, 5.13, 48.63], [-4.15, 6.83, 48.16], [0.6, 8.68, 47.57], [4.79, 4.58, 46.98], [-2.65, 6.27, 46.51], [-1.21, 8.25, 45.8], [6.06, 4.13, 45.14], [-4.18, 5.96, 44.47], [0.33, 7.94, 43.76], [4.79, 3.69, 43.3], [-2.38, 5.54, 42.7], [-1.16, 7.39, 42.11], [-2.65, 9.08, 41.65], [-4.19, 5.11, 40.93], [-5.85, 6.94, 40.27], [-4.18, 8.77, 39.61], [-2.65, 4.8, 38.9], [-1.17, 6.5, 38.43], [-2.38, 8.35, 37.84], [-1.16, 10.2, 37.25], [-5.63, 5.94, 36.78], [-4.19, 7.92, 36.07], [0.11, 9.75, 35.41], [-1.11, 5.53, 34.7], [-2.6, 7.52, 34.07], [-1.15, 9.22, 33.57], [-5.27, 5.08, 32.91], [-3.99, 6.93, 32.35], [0.44, 8.68, 32.0], [-7.32, 5.02, 31.54], [-3.06, 6.5, 30.38], [-0.99, 7.79, 30.22], [0.4, 2.34, 53.43], [1.47, 3.96, 52.42], [6.51, 5.98, 52.62], [-1.15, 1.77, 51.9], [3.41, 3.6, 51.37], [-7.06, 5.64, 50.71], [0.08, 1.36, 50.0], [1.8, 3.16, 49.39], [6.29, 5.13, 48.63], [-1.17, 0.88, 48.16], [3.58, 2.73, 47.57], [-1.16, 4.58, 46.98], [0.33, 0.32, 46.51], [1.76, 2.3, 45.8], [0.11, 4.13, 45.14], [7.73, 5.96, 44.47], [-5.63, 7.94, 43.76], [-1.17, 3.69, 43.3], [0.6, 11.49, 42.7], [1.81, 1.44, 42.11], [0.33, 3.13, 41.65], [-1.21, 11.06, 40.93], [6.06, 6.94, 40.27], [-1.21, 2.82, 39.61], [0.33, 10.75, 38.9], [-7.12, 6.5, 38.43], [0.6, 2.4, 37.84], [1.81, 4.25, 37.25], [6.28, 5.94, 36.78], [-1.21, 1.97, 36.07], [3.08, 3.8, 35.41], [-7.04, 5.51, 34.68], [0.38, 1.55, 34.11], [1.83, 3.25, 33.58], [6.6, 5.1, 32.84], [-1.0, 1.01, 32.38], [3.42, 2.71, 32.01], [4.64, 4.84, 31.24], [0.0, 0.58, 30.45], [2.08, 1.82, 30.12]], "largest_force_eV_per_A": 0.033}, "run_times": ["structure search with the learned potential PET-MAD and D3 (192 atoms): 445 s on 16 vCPUs (AMD EPYC).", "r²SCAN+rVV10 potentials and edges of a bulk crystal in our DFT code, 2 runs (3 to 8 atoms): 4 to 6 s each on 16 vCPUs (AMD EPYC).", "HSE06 band edges of a bulk crystal in our DFT code, 2 runs (3 to 8 atoms): 7 to 11 s each on 16 vCPUs (AMD EPYC).", "r²SCAN+rVV10 relaxation of a slab in our DFT code, 5 runs (72 to 192 atoms): 113 to 794 s each on 16 vCPUs (Intel Xeon).", "r²SCAN+rVV10 single point of a slab in our DFT code, 5 runs (72 to 192 atoms): 66 to 399 s each on 16 vCPUs (AMD EPYC, Intel Xeon)."]}